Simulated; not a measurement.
{"formula": "Sr14Al8Bi3", "space_group": "R-3", "property": "magnetic ground state among collinear orders", "method": {"name": "r²SCAN", "program": "dft", "known_error": "On metals with no moment on V to Ni or in an f shell in our tests, it told rightly whether a magnet has a net moment or is an antiferromagnet in 4 of 7, gave moments to 7 of 18 that have no magnetic order, and made weak magnets' moments several times too large. Its competing phases and elements may have used any of our builds. Put on one zero, their energies agreed within 0.13 meV per atom in nine of ten, but about one magnetic run in fifty ended in another state."}, "notes": ["The moments are spins alone, and a site's is that within a sphere whose radius is about 0.4 of its atom's shortest bond.", "A label such as Sr7 counts that element's sites, in the structure's order.", "The values with spin–orbit coupling rest on a further run, with no atom moved and the spins started along c. All the others leave it out.", "The polarisation is averaged over about 0.1 eV."], "caution": "Some of these results are doubtful; see the notes after them.", "values": {"magnetic_order": "ferromagnetic", "kind_of_order_is_decided_in_this_method": false, "net_moment_μB_per_formula_unit": 0.51, "magnetisation_T": 0.007, "site_moments_μB": {"Sr7": [0.05, -0.04]}, "spin_polarisation_at_fermi_level_percent": 16, "with_spin_orbit": {"net_spin_moment_μB_per_formula_unit": 0.51}, "without_it_on_the_same_k_points": {"net_spin_moment_μB_per_formula_unit": 0.5}, "list_of_orders": [{"order": "parallel spins", "energy_meV_per_magnetic_atom": -3.9}, {"order": "no moments", "energy_meV_per_magnetic_atom": 24}]}, "structure": {"cell": {"a": 12.092, "c": 41.33}, "sites": [["Sr", "3a", 0, 0, 0], ["Sr", "3b", 0, 0, 0.5], ["Sr", "6c", 0, 0, 0.0945], ["Sr", "18f", 0.0046, 0.3689, 0.7892], ["Sr", "18f", 0.0063, 0.7215, 0.7882], ["Sr", "18f", 0.0218, 0.5084, 0.302], ["Sr", "18f", 0.104, 0.8848, 0.2898], ["Al", "6c", 0, 0, 0.2214], ["Al", "6c", 0, 0, 0.3577], ["Al", "18f", 0.0036, 0.8726, 0.1669], ["Al", "18f", 0.0631, 0.9166, 0.4139], ["Bi", "18f", 0.0559, 0.5306, 0.6159]], "relaxed_in": "r²SCAN", "starting_structure": "a guess, made by putting other elements into another crystal's structure, and relaxing or resizing it with learned potentials"}, "ground_state": {"method": "r²SCAN", "program": "dft", "energy_above_hull_meV_per_atom": 0}, "notes_on_the_results": {"notes": ["By their coarse meshes of k-points, the list's energies can be several meV off.", "The magnetic order is undecided, since the lowest states are too close to rank with confidence. One of them has a net moment of 1.8 μB per formula unit, and the values are for another. DFT often gives a metal weak moments that the real one lacks, so this one's may not be real.", "This is the lowest state found from seven collinear starts. The list's distances and energies, per magnetic atom, are from rougher runs with fewer k-points, on the structure relaxed from parallel spins. With the full k-points, and relaxed only where that promised a gain, the best other state lies 23 meV per magnetic atom higher. The atoms that count as magnetic here are 36% of the Sr."]}}